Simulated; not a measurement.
{"material": "Fm-3m NiO(100) on F-43m VFeSb(100)", "family": "junctions of semiconductors and insulators", "design": {"substrate": "VFeSb", "film": "NiO", "fit": 1}, "method": "Our DFT code. r²SCAN+rVV10 with PAW at 480 eV and a dipole correction, on two stoichiometric slabs that meet at one interface, in vacuum. A metal's slab is about 12 Å thick, and another's about 18 to 22 Å, or less in the densest crystals. The learned potential PET-MAD, with D3, thins the strained film, relaxes each slab's far face, and searches the placings of a few stored endings. It moves a magnetic metal, and some other magnets, only as a whole, and those thin as a usual metal does. For up to three pairs of endings, DFT then relaxes up to 6 Å on each side of the interface, with the rest of the film rigid, and the same atoms of each slab alone. The values are those of the pair with the highest work of separation less the cost of its two cuts, which is the potential's less what the bare slabs gain in DFT. Band edges are the unstrained bulk crystals' in HSE06, plus spin–orbit shifts from r²SCAN in VASP where an element is as heavy as Cu (in a magnet, only with Se, Br, Te or I). They are lined up by the atoms' potentials in each slab's middle, and followed to the interface along any field there. Where a metal's carriers enter r²SCAN's own bands, they are read just behind the relaxed atoms. The crystals were relaxed once beforehand in VASP's r²SCAN+rVV10, and PET-MAD ranked their faces.", "check_against_measurements": {"summary": "The valence offsets were compared with published measurements on 103 pairs, whatever face was measured, and the conduction offsets on 40, many of them derived from measured gaps. They were 0.91 and 0.93 eV off (root mean square). Half of the valence offsets were within 0.38 eV, but 19 missed by over 1 eV, and the worst by 3.9 eV. Sorted afterwards, those with a face that is said to be made neutral by a partly filled plane, or with a warning of a field, did no better than predicting no change, and those with a gap of over 6 eV were about 1.2 eV off. The work and the dipole are unchecked. About a fifth of the library was added after this comparison: most of its magnets, ordered alloys and semimetals, every crystal of over 24 atoms, and those with Pr, Nd or a noble gas.", "properties": {"valence offset": {"bar": "missed, with a mean error in a change of 0.92 eV, against a bar of 0.35 and 1.76 for predicting no change", "least_change_taken_as_resolved": "0.95 eV"}, "conduction offset": {"bar": "missed, with a mean error in a change of 0.70 eV, against a bar of 0.35 and 1.42 for predicting no change", "least_change_taken_as_resolved": "0.95 eV"}}}, "known_limit": "Our DFT code often warns that a k-mesh, which is shifted off Γ, lacks the crystal's symmetry. For 107 bulk crystals with that warning, the HSE06 gaps were within 0.1 eV of VASP's. Its effect on the slabs is untested.", "no_result": "The electrons did not reach self-consistency.", "run_times": ["structure search with the learned potential PET-MAD and D3 (120 atoms): 271 s on 16 vCPUs (AMD EPYC).", "r²SCAN+rVV10 potentials and edges of a bulk crystal in our DFT code, 2 runs (3 to 4 atoms): 7 s each on 16 vCPUs (AMD EPYC, Intel Xeon).", "HSE06 band edges of a bulk crystal in our DFT code, 2 runs (3 to 4 atoms): 9 to 13 s each on 16 vCPUs (AMD EPYC).", "r²SCAN+rVV10 relaxation of a slab in our DFT code, with no result: 21,022 s on 16 vCPUs (AMD EPYC).", "r²SCAN+rVV10 relaxation of a slab in our DFT code, 2 runs (48 to 72 atoms): 133 to 194 s each on 16 vCPUs (AMD EPYC).", "r²SCAN+rVV10 single point of a slab in our DFT code, 2 runs (48 to 72 atoms): 39 to 203 s each on 16 vCPUs (AMD EPYC, Intel Xeon)."]}